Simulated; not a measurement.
{"series": "Pairs of an interstitial F with a defect on a site of Zr in monoclinic ZrO2, at the charge -3", "what_changes": "the partner", "about": "These values are gathered from the members' own records, and the series may have further members that aren't given here. A pair of members is compared in the methods that have both. The methods disagree on it if two put it in opposite orders, each by more than any stated margin, and it's otherwise too close to tell if one is within that margin. Signs are counted likewise. A percentage is null where the mean size is within the margin. Agreement between methods doesn't show that they're right.", "quantities": [{"quantity": "the relaxation volume with the Fermi level tied to the valence band's edge, in Å³", "methods_and_checks": ["Plane-wave PAW DFT, from supercells' stresses, with each method on its own lattice. Against measurements, and as a share of their mean size, HSE06 missed the volumes of 12 dopants in Si, Ge, GaAs and diamond by 20% on average, the pressure shifts of 16 levels in Si, Ge, GaAs and InP by 19%, and the traceless dipoles of 6 defects in Si and diamond by 26%, with every clear sign right. Most of those levels' shifts are largely the band's own. No other host was checked, and so no oxide or nitride."], "members": [{"member": "Ge on a site of Zr", "HSE06": 12.7, "DD-r²SCAN": 18.5, "r²SCAN": 18.2}, {"member": "Sr on a site of Zr", "HSE06": 15.0, "DD-r²SCAN": 19.1, "r²SCAN": 19.3}], "agreement": {"margin": 0.7, "all methods": {"on_each_member's_sign": {"agree": 2, "disagree": 0}, "on_each_pair's_order": {"agree": 0, "disagree": 0, "too_close_to_tell": 1}}, "DD-r²SCAN against HSE06": {"on_each_member's_sign": {"agree": 2, "disagree": 0}, "on_each_pair's_order": {"agree": 0, "disagree": 0, "too_close_to_tell": 1}, "mean_difference": 4.95, "mean_absolute_difference_as_percent_of_the_mean_size": 35.7, "mean_absolute_difference_in_changes_between_members_as_percent_of_their_mean_size": 73.9}, "r²SCAN against HSE06": {"on_each_member's_sign": {"agree": 2, "disagree": 0}, "on_each_pair's_order": {"agree": 1, "disagree": 0}, "mean_difference": 4.9, "mean_absolute_difference_as_percent_of_the_mean_size": 35.4, "mean_absolute_difference_in_changes_between_members_as_percent_of_their_mean_size": 52.2}}}]}